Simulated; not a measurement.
{"material": "P-4m2 AlInAs₂(001) [zincblende (100)] on I4/mmm Ba₄Sb₂O(001)", "family": "junctions of semiconductors and insulators", "design": {"substrate": "Ba4Sb2O", "film": "AlInAs2", "fit": 1}, "method": "One abrupt interface between two stoichiometric slabs in vacuum, at 0 K, with the film strained to the substrate. Indices are on the axes of each space group's standard setting. Each crystal was relaxed beforehand in r²SCAN+rVV10 in VASP. The learned potential PET-MAD ranked its faces and endings, and with D3 chose the arrangement, and but for magnetic metals and some other magnets set the film's thinning and inner displacements and each slab's far face, which DFT holds as they are. r²SCAN+rVV10 in our DFT code (PAW, 480 eV, dipole correction) relaxed up to 6 Å on each side of the interface, and the same atoms of each slab alone, for up to three pairs of endings. The values are those of the pair with the highest work of separation less the cost of its two cuts, which is the potential's less what the bare slabs gain in DFT. Band edges are those of the unstrained bulk crystals in HSE06, plus any spin–orbit shift from r²SCAN in VASP, lined up by the atoms' potentials in each slab's middle, and followed to the interface along any field there.", "check_against_measurements": {"summary": "The valence offsets were compared with published measurements on 103 pairs, whatever face was measured, and the conduction offsets on 40, many of them derived from measured gaps. They were 0.91 and 0.93 eV off (root mean square). Half of the valence offsets were within 0.38 eV, but 19 missed by over 1 eV, and the worst by 3.9 eV. Sorted afterwards, those with a face that is said to be made neutral by a partly filled plane, or with a warning of a field, did no better than predicting no change, and those with a gap of over 6 eV were about 1.2 eV off. The work and the dipole are unchecked. About a fifth of the library was added after this comparison: most of its magnets, ordered alloys and semimetals, every crystal of over 24 atoms, and those with Pr, Nd or a noble gas.", "properties": {"valence offset": {"bar": "missed, with a mean error in a change of 0.92 eV, against a bar of 0.35 and 1.76 for predicting no change", "least_change_taken_as_resolved": "0.95 eV"}, "conduction offset": {"bar": "missed, with a mean error in a change of 0.70 eV, against a bar of 0.35 and 1.42 for predicting no change", "least_change_taken_as_resolved": "0.95 eV"}}}, "warnings": ["Under this face, AlInAs₂'s ordered cell has planes with unlike shares of In and Al, where a random alloy's are alike. So its bare levels and the values belong to this ordering and ending, and needn't be the alloy's.", "AlInAs₂ is a small ordered cell, which stands for a crystal whose mixed atoms are usually disordered. Its gap and band edges may differ from a random one's by a few tenths of an eV.", "Nothing tests how far the two crystals would react in time, or whether this interface could be grown. Other faces, endings or oxygen contents can give very different values."], "caution": "Some of these results are doubtful; see the notes after them.", "substrate": {"formula": "Ba4Sb2O", "space_group": "I4/mmm", "lattice_lengths_A": [5.251, 5.251, 18.231], "face": "(001)", "cells_in_the_ending": 1, "outer_planes_before_relaxing": "Ba, Sb at 0.6 Å", "on_the_relaxed_bare_face": "each element's outermost atom lies at a depth of 0.0 Å for Ba, 0.5 Å for Sb and 2.6 Å for O", "hse06_gap_eV": 0.96, "r2scan_rvv10_gap_without_spin_orbit_coupling_eV": 0.91, "spin_orbit_coupling_included": true, "bare_ionisation_energy_eV": 3.44, "bare_electron_affinity_eV": 2.49}, "film": {"formula": "AlInAs2", "space_group": "P-4m2", "lattice_lengths_A": [4.14, 4.14, 5.898], "face": "(001)", "cells_in_the_ending": 2, "outer_planes_before_relaxing": "In, As₂ at 1.6 Å, Al₂ at 2.9 Å", "on_the_relaxed_bare_face": "each element's outermost atom lies at a depth of 0.0 Å for In, 0.3 Å for As and 1.7 Å for Al", "note": "The lattice lengths are the unstrained crystal's, and the bare levels the strained film's.", "hse06_gap_eV": 1.4, "r2scan_rvv10_gap_without_spin_orbit_coupling_eV": 1.22, "spin_orbit_coupling_included": true, "bare_ionisation_energy_eV": 4.93, "bare_electron_affinity_eV": 3.53}, "fit": "8 cells of AlInAs₂(001) on 5 of Ba₄Sb₂O(001), with [110] along [2-10], in 137.9 Å² and 233 atoms; the film is strained by +0.3% and +0.3% in the plane and −0.3% along its normal", "values": {"valence_offset_eV": -0.41, "conduction_offset_eV": 0.03, "work_of_separation_J_per_m2": 0.85, "shortest_distance_across_A": 2.82, "interface_dipole_eV": 1.07, "alignment": "between types I and II, as the two conduction edges are nearly level"}, "standard_errors": {}, "definitions": {"valence_offset_eV": "The film's valence edge less the substrate's.", "conduction_offset_eV": "The film's conduction edge less the substrate's.", "work_of_separation_J_per_m2": "The energy to part the interface into two relaxed slabs, with the film still strained.", "shortest_distance_across_A": "The shortest distance between an atom of the substrate and one of the film.", "interface_dipole_eV": "How far joining raises the film's levels against the substrate's, from where a common vacuum level puts them."}, "search": ["the learned potential PET-MAD, with D3's dispersion, relaxed 32 placings, and has a work of separation of 0.80 J/m² for this one", "Ba₄Sb₂O ends, before relaxing and in one cell of its face, in Ba, Sb at 0.6 Å", "AlInAs₂(001) is made neutral by a partly filled outer plane, and ends, before relaxing and in 2 cells of its face, in In, As₂ at 1.6 Å, Al₂ at 2.9 Å", "AlInAs₂'s indices are on its ordered cell's axes, and its (001) is the (100) face of its parent zincblende"], "other_endings": [], "bonding": "shortest distance across 2.82 Å (In–Sb, the film's atom first); contacts within 1.17 times their covalent radii and 0.7 Å of both atoms' shortest: In–Sb 2.9 per nm² at 2.82–2.90 Å, As–Ba 7.3 per nm² at 3.14–3.49 Å, In–Ba 2.2 per nm² at 3.46–3.52 Å, Al–Ba 0.7 per nm² at 3.74 Å", "structure": {"cell_A": [[5.251, 10.503, 0.0], [-10.503, 5.251, 0.0], [0.0, 0.0, 61.44]], "symbols": "Ba Sb Ba Ba O Sb Ba Ba Sb Ba Ba O Sb Ba Ba Sb Ba Ba O Sb Ba Ba Sb Ba Ba O Sb Ba Ba Sb Ba Ba O Sb Ba Ba Sb Ba Ba O Sb Ba Ba Sb Ba Ba O Sb Ba Ba Sb Ba Ba O Sb Ba Ba Sb Ba Ba O Sb Ba Ba Sb Ba Ba O Sb Ba Ba Sb Ba Ba O Sb Ba Ba Sb Ba Ba O Sb Ba Ba Sb Ba Ba O Sb Ba Ba Sb Ba Ba O Sb Ba Ba Sb Ba Ba O Sb Ba In As As Al Al As As In In As As Al Al As As In In As As Al Al As As In In As As Al Al As As In In As As Al Al As As In In As As Al Al As As In In As As Al Al As As In In As As Al Al As As In In As As Al Al As As In In As As Al Al As As In In As As Al Al As As In In As As Al Al As As In In As As Al Al As As In In As As Al Al As As In In As As Al Al As As In In As As Al Al As As In", "substrate_atoms": 105, "positions_from_the_learned_potential_A": [[-0.0, 10.51, 6.63], [-2.62, 7.88, 7.2], [-2.63, 5.25, 9.61], [-5.25, 7.88, 9.62], [-5.25, 5.25, 9.26], [-2.63, 7.88, 12.25], [-5.25, 5.25, 12.85], [-2.63, 7.88, 15.75], [-0.0, 10.5, 16.35], [-5.25, 7.88, 18.86], [-2.63, 5.25, 18.86], [-2.63, 7.88, 18.86], [-5.25, 5.25, 21.36], [-2.63, 7.88, 21.96], [-0.0, 10.5, 24.86], [-2.63, 7.88, 25.46], [-2.62, 5.21, 27.93], [-5.2, 7.87, 27.97], [-5.25, 5.23, 27.65], [-2.61, 7.63, 30.55], [-5.31, 5.11, 31.43], [-5.25, 5.25, 6.63], [-2.62, 13.13, 7.2], [-2.63, 10.5, 9.61], [-5.25, 13.13, 9.62], [-5.25, 10.5, 9.26], [-2.63, 13.13, 12.25], [-5.25, 10.5, 12.85], [-2.63, 13.13, 15.75], [-5.25, 5.25, 16.35], [-5.25, 13.13, 18.86], [-2.63, 10.5, 18.86], [-2.63, 13.13, 18.86], [-5.25, 10.5, 21.36], [-2.63, 13.13, 21.96], [-5.25, 5.25, 24.86], [-2.63, 13.13, 25.46], [-2.62, 10.47, 27.95], [-5.26, 13.13, 27.85], [-5.18, 10.47, 27.57], [-2.73, 13.31, 30.5], [-5.35, 10.96, 31.54], [-5.25, 10.51, 6.63], [-7.88, 7.88, 7.2], [-7.88, 5.25, 9.61], [0.0, 2.63, 9.62], [-10.5, 5.25, 9.26], [-7.88, 7.88, 12.25], [-10.5, 5.25, 12.85], [-7.88, 7.88, 15.75], [-5.25, 10.5, 16.35], [-0.0, 2.63, 18.86], [-7.88, 5.25, 18.86], [-7.88, 7.88, 18.86], [-10.5, 5.25, 21.36], [-7.88, 7.88, 21.96], [-5.25, 10.5, 24.86], [-7.88, 7.88, 25.46], [-7.86, 5.29, 27.9], [-0.01, 2.69, 27.91], [-0.02, 0.07, 28.04], [-7.82, 7.92, 30.42], [4.95, 10.61, 30.83], [-0.0, 0.0, 6.63], [2.63, 7.88, 7.2], [2.62, 5.25, 9.61], [0.0, 7.88, 9.62], [0.01, 5.25, 9.26], [2.63, 7.88, 12.25], [0.0, 5.25, 12.85], [2.63, 7.88, 15.75], [5.25, 10.5, 16.35], [0.0, 7.88, 18.86], [2.63, 5.25, 18.86], [2.63, 7.88, 18.86], [0.0, 5.25, 21.36], [2.63, 7.88, 21.96], [5.25, 10.5, 24.86], [2.63, 7.88, 25.46], [-7.82, 10.53, 27.84], [0.03, 7.86, 28.0], [0.03, 5.27, 27.59], [2.78, 7.84, 30.26], [0.68, 5.36, 31.45], [-0.0, 5.25, 6.63], [-2.62, 2.63, 7.2], [2.62, 10.5, 9.61], [-5.25, 2.63, 9.62], [0.01, 10.5, 9.26], [-2.63, 2.63, 12.25], [0.0, 10.5, 12.85], [-2.63, 2.63, 15.75], [-0.0, 5.25, 16.35], [-5.25, 2.63, 18.86], [2.63, 10.5, 18.86], [-2.63, 2.63, 18.86], [0.0, 10.5, 21.36], [-2.63, 2.63, 21.96], [-0.0, 5.25, 24.86], [-2.63, 2.63, 25.46], [2.52, 10.46, 27.91], [-0.03, 13.1, 27.96], [-0.07, 10.52, 27.5], [-2.68, 2.64, 30.44], [-1.06, 10.47, 32.28], [-0.25, 2.3, 54.81], [-5.22, 9.41, 54.61], [-8.41, 8.34, 54.61], [-8.13, 6.25, 53.19], [-4.19, 7.56, 53.19], [-6.15, 6.89, 51.82], [-7.48, 10.86, 51.82], [-0.26, 2.31, 50.23], [-6.82, 8.87, 50.23], [-4.85, 9.53, 48.63], [-8.79, 8.21, 48.63], [-8.13, 6.25, 47.29], [-4.19, 7.56, 47.29], [-6.16, 6.9, 45.95], [-7.48, 10.84, 45.95], [-0.26, 2.31, 44.35], [-6.82, 8.87, 44.35], [-4.85, 9.53, 42.75], [-8.79, 8.21, 42.75], [-8.13, 6.25, 41.41], [-4.19, 7.56, 41.41], [-6.16, 6.9, 40.07], [-7.48, 10.84, 40.07], [-0.26, 2.31, 38.47], [-6.82, 8.87, 38.47], [-4.91, 9.57, 36.93], [-8.8, 8.21, 36.84], [-8.08, 6.19, 35.56], [-4.21, 7.6, 35.69], [-5.94, 6.52, 34.28], [-7.62, 10.86, 34.0], [-7.27, 8.37, 33.16], [2.38, 7.55, 54.81], [-7.84, 4.16, 54.61], [-5.78, 13.59, 54.61], [-5.5, 11.5, 53.19], [-1.57, 12.81, 53.19], [-3.53, 12.14, 51.82], [-10.1, 5.61, 51.82], [2.37, 7.56, 50.23], [-4.19, 14.12, 50.23], [-7.48, 4.28, 48.63], [-6.16, 13.47, 48.63], [-5.51, 11.5, 47.29], [-1.57, 12.81, 47.29], [-3.54, 12.15, 45.95], [-10.1, 5.59, 45.95], [2.37, 7.56, 44.35], [-4.19, 14.12, 44.35], [-7.48, 4.28, 42.75], [-6.16, 13.47, 42.75], [-5.51, 11.5, 41.41], [-1.57, 12.81, 41.41], [-3.54, 12.15, 40.07], [-10.1, 5.59, 40.07], [2.37, 7.56, 38.47], [-4.19, 14.12, 38.47], [-7.48, 4.21, 36.89], [-6.17, 13.47, 36.82], [-5.62, 11.45, 35.51], [-1.55, 12.74, 35.56], [-3.48, 11.73, 34.23], [-10.0, 5.75, 34.01], [-3.62, 14.04, 33.17], [-5.5, 4.93, 54.81], [0.03, 6.78, 54.61], [-3.16, 5.72, 54.61], [-2.88, 3.62, 53.19], [1.06, 4.94, 53.19], [-0.9, 4.26, 51.82], [-2.23, 8.23, 51.82], [-5.51, 4.93, 50.23], [-1.57, 6.25, 50.23], [0.4, 6.9, 48.63], [-3.54, 5.59, 48.63], [-2.88, 3.62, 47.29], [1.06, 4.93, 47.29], [-0.91, 4.28, 45.95], [-2.22, 8.21, 45.95], [-5.51, 4.93, 44.35], [-1.57, 6.25, 44.35], [0.4, 6.9, 42.75], [-3.54, 5.59, 42.75], [-2.88, 3.62, 41.41], [1.06, 4.93, 41.41], [-0.91, 4.28, 40.07], [-2.22, 8.21, 40.07], [-5.51, 4.93, 38.47], [-1.57, 6.25, 38.47], [0.43, 6.89, 36.85], [-3.53, 5.58, 36.92], [-2.97, 3.63, 35.51], [0.95, 4.91, 35.45], [-1.06, 4.21, 33.97], [-2.32, 8.65, 34.51], [-2.12, 6.53, 33.17], [-2.87, 10.18, 54.81], [-2.59, 1.53, 54.61], [-0.53, 10.97, 54.61], [-0.25, 8.87, 53.19], [3.69, 10.19, 53.19], [1.72, 9.51, 51.82], [-4.85, 2.98, 51.82], [-2.88, 10.18, 50.23], [1.06, 11.5, 50.23], [-2.22, 1.65, 48.63], [-0.91, 10.84, 48.63], [-0.26, 8.87, 47.29], [3.68, 10.18, 47.29], [1.71, 9.53, 45.95], [-4.85, 2.96, 45.95], [-2.88, 10.18, 44.35], [1.06, 11.5, 44.35], [-2.22, 1.65, 42.75], [-0.91, 10.84, 42.75], [-0.26, 8.87, 41.41], [3.68, 10.18, 41.41], [1.71, 9.53, 40.07], [-4.85, 2.96, 40.07], [-2.88, 10.18, 38.47], [1.06, 11.5, 38.47], [-2.21, 1.64, 36.82], [-0.87, 10.83, 36.92], [-0.07, 8.94, 35.55], [3.74, 10.18, 35.4], [1.87, 9.48, 33.89], [-5.01, 3.18, 34.09], [2.0, 12.05, 33.0]], "relaxed_positions_A": [[-0.0, 10.51, 6.63], [-2.62, 7.88, 7.2], [-2.63, 5.25, 9.61], [-5.25, 7.88, 9.62], [-5.25, 5.25, 9.26], [-2.63, 7.88, 12.25], [-5.25, 5.25, 12.85], [-2.63, 7.88, 15.75], [0.0, 10.5, 16.35], [-5.25, 7.88, 18.86], [-2.63, 5.25, 18.86], [-2.63, 7.88, 18.86], [-5.25, 5.25, 21.36], [-2.63, 7.88, 21.96], [0.0, 10.5, 24.86], [-2.63, 7.88, 25.46], [-2.62, 5.22, 27.92], [-5.2, 7.87, 27.95], [-5.25, 5.23, 27.62], [-2.62, 7.64, 30.55], [-5.33, 5.09, 31.46], [-5.25, 5.25, 6.63], [-2.62, 13.13, 7.2], [-2.63, 10.5, 9.61], [-5.25, 13.13, 9.62], [-5.25, 10.5, 9.26], [-2.63, 13.13, 12.25], [-5.25, 10.5, 12.85], [-2.63, 13.13, 15.75], [-5.25, 5.25, 16.35], [-5.25, 13.13, 18.86], [-2.63, 10.5, 18.86], [-2.63, 13.13, 18.86], [-5.25, 10.5, 21.36], [-2.63, 13.13, 21.96], [-5.25, 5.25, 24.86], [-2.63, 13.13, 25.46], [-2.61, 10.47, 27.95], [-5.25, 13.13, 27.86], [-5.18, 10.47, 27.56], [-2.73, 13.31, 30.51], [-5.34, 10.92, 31.57], [-5.25, 10.51, 6.63], [-7.88, 7.88, 7.2], [-7.88, 5.25, 9.61], [0.0, 2.63, 9.62], [-10.5, 5.25, 9.26], [-7.88, 7.88, 12.25], [-10.5, 5.25, 12.85], [-7.88, 7.88, 15.75], [-5.25, 10.5, 16.35], [0.0, 2.63, 18.86], [-7.88, 5.25, 18.86], [-7.88, 7.88, 18.86], [-10.5, 5.25, 21.36], [-7.88, 7.88, 21.96], [-5.25, 10.5, 24.86], [-7.88, 7.88, 25.46], [-7.86, 5.29, 27.88], [-0.01, 2.7, 27.89], [-0.02, 0.07, 28.02], [-7.83, 7.9, 30.42], [4.99, 10.63, 30.81], [-0.0, 0.0, 6.63], [2.63, 7.88, 7.2], [2.62, 5.25, 9.61], [0.0, 7.88, 9.62], [0.01, 5.25, 9.26], [2.63, 7.88, 12.25], [0.0, 5.25, 12.85], [2.63, 7.88, 15.75], [5.25, 10.5, 16.35], [0.0, 7.88, 18.86], [2.63, 5.25, 18.86], [2.63, 7.88, 18.86], [0.0, 5.25, 21.36], [2.63, 7.88, 21.96], [5.25, 10.5, 24.86], [2.63, 7.88, 25.46], [-7.82, 10.53, 27.83], [0.03, 7.87, 27.99], [0.02, 5.28, 27.58], [2.78, 7.84, 30.26], [0.69, 5.36, 31.45], [-0.0, 5.25, 6.63], [-2.62, 2.63, 7.2], [2.62, 10.5, 9.61], [-5.25, 2.63, 9.62], [0.01, 10.5, 9.26], [-2.63, 2.63, 12.25], [0.0, 10.5, 12.85], [-2.63, 2.63, 15.75], [0.0, 5.25, 16.35], [-5.25, 2.63, 18.86], [2.63, 10.5, 18.86], [-2.63, 2.63, 18.86], [0.0, 10.5, 21.36], [-2.63, 2.63, 21.96], [0.0, 5.25, 24.86], [-2.63, 2.63, 25.46], [2.52, 10.46, 27.92], [-0.03, 13.1, 27.94], [-0.07, 10.52, 27.49], [-2.69, 2.64, 30.45], [-1.07, 10.47, 32.32], [-0.25, 2.3, 54.82], [-5.22, 9.41, 54.62], [-8.42, 8.34, 54.62], [-8.13, 6.25, 53.2], [-4.2, 7.56, 53.2], [-6.16, 6.89, 51.83], [-7.48, 10.86, 51.83], [-0.26, 2.31, 50.24], [-6.82, 8.87, 50.24], [-4.85, 9.53, 48.64], [-8.79, 8.21, 48.64], [-8.14, 6.24, 47.3], [-4.2, 7.56, 47.3], [-6.17, 6.9, 45.96], [-7.48, 10.84, 45.96], [-0.26, 2.31, 44.36], [-6.82, 8.87, 44.36], [-4.85, 9.53, 42.77], [-8.79, 8.21, 42.77], [-8.14, 6.24, 41.42], [-4.2, 7.56, 41.42], [-6.17, 6.9, 40.08], [-7.48, 10.84, 40.08], [-0.26, 2.31, 38.48], [-6.82, 8.87, 38.48], [-4.91, 9.58, 36.94], [-8.81, 8.21, 36.85], [-8.09, 6.19, 35.57], [-4.21, 7.61, 35.69], [-5.97, 6.56, 34.29], [-7.64, 10.88, 34.01], [-7.36, 8.37, 33.16], [2.37, 7.55, 54.82], [-7.85, 4.15, 54.62], [-5.79, 13.59, 54.62], [-5.51, 11.5, 53.2], [-1.57, 12.81, 53.2], [-3.53, 12.14, 51.83], [-10.11, 5.6, 51.83], [2.37, 7.56, 50.24], [-4.2, 14.12, 50.24], [-7.48, 4.27, 48.64], [-6.17, 13.46, 48.64], [-5.51, 11.5, 47.3], [-1.57, 12.81, 47.3], [-3.54, 12.15, 45.96], [-10.11, 5.59, 45.96], [2.37, 7.56, 44.36], [-4.2, 14.12, 44.36], [-7.48, 4.27, 42.77], [-6.17, 13.46, 42.77], [-5.51, 11.5, 41.42], [-1.57, 12.81, 41.42], [-3.54, 12.15, 40.08], [-10.11, 5.59, 40.08], [2.37, 7.56, 38.48], [-4.2, 14.12, 38.48], [-7.48, 4.22, 36.9], [-6.18, 13.48, 36.84], [-5.63, 11.46, 35.53], [-1.55, 12.74, 35.58], [-3.5, 11.78, 34.25], [-10.02, 5.78, 34.03], [-3.61, 14.08, 33.16], [-5.5, 4.93, 54.82], [0.03, 6.78, 54.62], [-3.16, 5.72, 54.62], [-2.88, 3.62, 53.2], [1.06, 4.94, 53.2], [-0.91, 4.26, 51.83], [-2.23, 8.23, 51.83], [-5.51, 4.93, 50.24], [-1.57, 6.24, 50.24], [0.4, 6.9, 48.64], [-3.54, 5.59, 48.64], [-2.89, 3.62, 47.3], [1.05, 4.93, 47.3], [-0.92, 4.27, 45.96], [-2.23, 8.21, 45.96], [-5.51, 4.93, 44.36], [-1.57, 6.24, 44.36], [0.4, 6.9, 42.77], [-3.54, 5.59, 42.77], [-2.89, 3.62, 41.42], [1.05, 4.93, 41.42], [-0.92, 4.27, 40.08], [-2.23, 8.21, 40.08], [-5.51, 4.93, 38.48], [-1.57, 6.24, 38.48], [0.43, 6.89, 36.87], [-3.54, 5.59, 36.93], [-2.97, 3.65, 35.52], [0.94, 4.92, 35.48], [-1.04, 4.21, 34.01], [-2.3, 8.62, 34.53], [-2.11, 6.52, 33.14], [-2.88, 10.18, 54.82], [-2.6, 1.53, 54.62], [-0.54, 10.97, 54.62], [-0.26, 8.87, 53.2], [3.68, 10.19, 53.2], [1.72, 9.51, 51.83], [-4.86, 2.98, 51.83], [-2.89, 10.18, 50.24], [1.05, 11.5, 50.24], [-2.23, 1.65, 48.64], [-0.92, 10.84, 48.64], [-0.26, 8.87, 47.3], [3.68, 10.18, 47.3], [1.71, 9.53, 45.96], [-4.85, 2.96, 45.96], [-2.89, 10.18, 44.36], [1.05, 11.5, 44.36], [-2.23, 1.65, 42.77], [-0.92, 10.84, 42.77], [-0.26, 8.87, 41.42], [3.68, 10.18, 41.42], [1.71, 9.53, 40.08], [-4.85, 2.96, 40.08], [-2.89, 10.18, 38.48], [1.05, 11.5, 38.48], [-2.21, 1.65, 36.83], [-0.88, 10.82, 36.94], [-0.07, 8.94, 35.58], [3.73, 10.18, 35.42], [1.87, 9.45, 33.92], [-4.99, 3.12, 34.1], [2.01, 12.01, 32.98]], "largest_force_eV_per_A": 0.028}, "notes_on_the_results": {"known_limit": "Our DFT code often warns that a k-mesh, which is shifted off Γ, lacks the crystal's symmetry. For 107 bulk crystals with that warning, the HSE06 gaps were within 0.1 eV of VASP's. Its effect on the slabs is untested. ", "warnings": ["AlInAs₂'s bare levels, and so the dipole, are those of its partly filled plane, and may be far from a real surface's. So may the line-up, where the crystals hardly bond.", "The joined cell has rearranged, moving an atom of Ba in Ba₄Sb₂O by 1.6 Å, and another search could end elsewhere.", "The crystals have begun to react or mix, and the values include that. These atoms have lost at least half of their shortest bonds to their own crystal, and are bonded to the other: 2 Ba of Ba₄Sb₂O (from O to As).", "Alone, the slab of AlInAs₂ has rearranged, moving an atom of In by 1.2 Å. Its bare levels are that slab's, and the work is measured against it."]}, "run_times": ["structure search with the learned potential PET-MAD and D3 (233 atoms): 447 s on 16 vCPUs (AMD EPYC).", "r²SCAN+rVV10 potentials and edges of a bulk crystal in our DFT code, 2 runs (4 to 7 atoms): 4 to 7 s each on 16 vCPUs (AMD EPYC).", "HSE06 band edges of a bulk crystal in our DFT code, 2 runs (4 to 7 atoms): 7 s each on 16 vCPUs (AMD EPYC).", "r²SCAN+rVV10 relaxation of a slab in our DFT code, 3 runs (105 to 233 atoms): 185 to 2,075 s each on 16 vCPUs (Intel Xeon).", "r²SCAN+rVV10 single point of a slab in our DFT code, 3 runs (105 to 233 atoms): 91 to 1,431 s each on 16 vCPUs (Intel Xeon)."]}